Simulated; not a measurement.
{"material": "Fm-3m Pd(110) on F-43m GaAs(110)", "family": "metals on semiconductors and insulators", "design": {"substrate": "GaAs", "film": "Pd", "fit": 1}, "method": "One abrupt interface between two stoichiometric slabs in vacuum, at 0 K, with the film strained to the substrate. Indices are on the axes of each space group's standard setting. Each crystal was relaxed beforehand in r²SCAN+rVV10 in VASP. The learned potential PET-MAD ranked its faces and endings, and with D3 chose the arrangement, and but for magnetic metals and some other magnets set the film's thinning and inner displacements and each slab's far face, which DFT holds as they are. r²SCAN+rVV10 in our DFT code (PAW, 480 eV, dipole correction) relaxed up to 6 Å on each side of the interface, and the same atoms of each slab alone, for up to three pairs of endings. The values are those of the pair with the highest work of separation less the cost of its two cuts, which is the potential's less what the bare slabs gain in DFT. Band edges are those of the unstrained bulk crystals in HSE06, plus any spin–orbit shift from r²SCAN in VASP, lined up by the atoms' potentials in each slab's middle, and followed to the interface along any field there.", "check_against_measurements": {"summary": "The barriers were compared with published measurements on 249 pairs, whatever face was measured and with a pair's two barriers related by its measured gap, and were 0.45 eV off for electrons and 0.53 for holes (root mean square), with the largest misses on wide gaps. Their differences between two substrates under one metal beat predicting none, though for electrons only narrowly without the gaps of over 5 eV, but those between two metals on one substrate didn't: they were 0.44 eV off against 0.38, though 70% of those measured at 0.2 eV or more had the right sign. The works were compared with those of 62 pairs, mostly from liquid drops on ceramics or glass and then raised by 28% (the median by which the solid metals' calculated surface energies exceed their liquids' measured surface tensions), and were 0.76 J/m² too high on average, most of all on nitrides, SiC and diamond, and their differences were worse than predicting none (1.04 against 0.54 J/m²). The dipole is unchecked. Where two metals' barriers were calculated to differ by 0.65 eV or more, the measured difference was typically a third of that, so a ranking of metals is the calculation's, and may not hold in real contacts. The 25 electron barriers that were calculated at 0.6 eV or less, with 1.5 eV or more for holes, were 0.5 eV too low on average. About a fifth of the library was added after this comparison: most of its magnets, ordered alloys and semimetals, every crystal of over 24 atoms, and those with Pr, Nd or a noble gas. Eleven electron barriers with those metals, seven of them Cr's, were then 0.77 eV off, or 0.43 without Cr on BN, which was 2.2 eV too low. Three more were stopped unfinished.", "properties": {"electron barrier": {"bar": "missed, with an error in a change of substrate of 0.63 eV, against a bar of 0.40 and 1.31 for predicting no change", "least_change_taken_as_resolved": "0.65 eV"}, "hole barrier": {"bar": "missed, with an error in a change of substrate of 0.80 eV, against a bar of 0.40 and 1.71 for predicting no change", "least_change_taken_as_resolved": "0.8 eV"}}, "failed": {"a barrier's change between two metals on one substrate": "an error of 0.44 eV, against a bar of 0.40 and 0.38 for predicting no change", "work of separation": "an error in a change of 1.04 J/m², against a bar of 0.45 and 0.54 for predicting no change"}}, "known_limit": "Against measurements of liquid metals on crystals with a gap, this method's works of separation did worse than predicting no change. They are those of ideal, clean faces, and can be many times the measured ones, above all on diamond, SiC and nitrides. Our DFT code often warns that a k-mesh, which is shifted off Γ, lacks the crystal's symmetry. For 107 bulk crystals with that warning, the HSE06 gaps were within 0.1 eV of VASP's. Its effect on the slabs is untested.", "warnings": ["Nothing tests how far the two crystals would react in time, or whether this interface could be grown. Other faces, endings or oxygen contents can give very different values."], "substrate": {"formula": "GaAs", "space_group": "F-43m", "lattice_lengths_A": [5.65, 5.65, 5.65], "face": "(110)", "cells_in_the_ending": 1, "outer_planes_before_relaxing": "GaAs, GaAs at 2.0 Å", "on_the_relaxed_bare_face": "each element's outermost atom lies at a depth of 0.0 Å for As and 0.7 Å for Ga", "hse06_gap_eV": 1.31, "r2scan_rvv10_gap_without_spin_orbit_coupling_eV": 1.02, "spin_orbit_coupling_included": true, "bare_ionisation_energy_eV": 5.17, "bare_electron_affinity_eV": 3.86}, "film": {"formula": "Pd", "space_group": "Fm-3m", "lattice_lengths_A": [3.897, 3.897, 3.897], "face": "(110)", "cells_in_the_ending": 1, "outer_planes_before_relaxing": "Pd, Pd at 1.4 Å, Pd at 2.8 Å", "note": "The lattice lengths are the unstrained crystal's, and the bare levels the strained film's.", "bare_work_function_eV": 4.75}, "fit": "2 cells of Pd(110) on 1 of GaAs(110), with [001] along [1-10], in 22.6 Å² and 42 atoms; the film is strained by +2.5% and +2.5% in the plane and −1.9% along its normal", "values": {"electron_barrier_eV": 0.74, "hole_barrier_eV": 0.57, "work_of_separation_J_per_m2": 2.94, "shortest_distance_across_A": 2.43, "interface_dipole_eV": 0.15}, "standard_errors": {}, "definitions": {"electron_barrier_eV": "The substrate's conduction edge less the Fermi level.", "hole_barrier_eV": "The Fermi level less the substrate's valence edge.", "work_of_separation_J_per_m2": "The energy to part the interface into two relaxed slabs, with the film still strained.", "shortest_distance_across_A": "The shortest distance between an atom of the substrate and one of the film.", "interface_dipole_eV": "How far joining raises the film's levels against the substrate's, from where a common vacuum level puts them."}, "search": ["the learned potential PET-MAD, with D3's dispersion, relaxed 32 placings, and has a work of separation of 3.07 J/m² for this one", "GaAs ends, before relaxing and in one cell of its face, in GaAs, GaAs at 2.0 Å"], "other_endings": [], "bonding": "shortest distance across 2.43 Å (Pd–Ga, the film's atom first); contacts within 1.17 times their covalent radii and 0.7 Å of both atoms' shortest: Pd–Ga 22.2 per nm² at 2.43–2.71 Å, Pd–As 22.2 per nm² at 2.45–2.74 Å", "structure": {"cell_A": [[3.995, 0.0, 0.0], [0.0, 5.65, 0.0], [0.0, 0.0, 48.0]], "symbols": "Ga As Ga As Ga As Ga As Ga As Ga As Ga As Ga As Ga As Ga As Ga As Ga As Pd Pd Pd Pd Pd Pd Pd Pd Pd Pd Pd Pd Pd Pd Pd Pd Pd Pd", "substrate_atoms": 24, "positions_from_the_learned_potential_A": [[1.99, 2.42, 7.62], [3.99, 1.23, 6.95], [3.99, 0.01, 9.1], [1.99, 4.25, 9.2], [2.0, 2.81, 11.2], [3.99, 1.39, 11.17], [0.0, 0.0, 13.18], [2.0, 4.24, 13.18], [2.0, 2.82, 15.18], [0.0, 1.41, 15.18], [0.0, 0.0, 17.18], [2.0, 4.24, 17.18], [2.0, 2.82, 19.18], [0.0, 1.41, 19.18], [0.0, 0.0, 21.17], [2.0, 4.24, 21.17], [2.0, 2.82, 23.17], [0.0, 1.41, 23.17], [0.03, 5.62, 25.12], [2.02, 4.24, 25.19], [1.88, 2.82, 27.17], [3.92, 1.39, 27.08], [0.71, 0.88, 29.33], [0.82, 3.86, 29.34], [2.72, 2.4, 41.05], [0.72, 3.82, 39.84], [2.72, 2.41, 38.44], [0.72, 3.82, 37.11], [2.72, 2.41, 35.79], [0.72, 3.82, 34.43], [2.72, 2.41, 33.09], [0.71, 3.81, 31.76], [2.73, 2.4, 30.2], [2.72, 5.23, 41.05], [0.72, 0.99, 39.84], [2.72, 5.23, 38.44], [0.72, 0.99, 37.11], [2.72, 5.23, 35.79], [0.72, 1.0, 34.44], [2.72, 5.24, 33.1], [0.72, 1.01, 31.75], [2.71, 5.23, 30.3]], "relaxed_positions_A": [[1.99, 2.42, 7.62], [3.99, 1.23, 6.95], [3.99, 0.01, 9.1], [1.99, 4.25, 9.2], [2.0, 2.81, 11.2], [3.99, 1.39, 11.17], [0.0, 0.0, 13.18], [2.0, 4.24, 13.18], [2.0, 2.82, 15.18], [0.0, 1.41, 15.18], [0.0, 0.0, 17.18], [2.0, 4.24, 17.18], [2.0, 2.82, 19.18], [0.0, 1.41, 19.18], [0.0, 0.0, 21.17], [2.0, 4.24, 21.17], [2.0, 2.82, 23.17], [0.0, 1.41, 23.17], [0.01, 5.63, 25.14], [2.0, 4.25, 25.17], [1.87, 2.84, 27.16], [3.91, 1.41, 27.09], [0.7, 0.85, 29.36], [0.87, 3.86, 29.35], [2.74, 2.4, 41.1], [0.74, 3.81, 39.89], [2.74, 2.4, 38.5], [0.74, 3.81, 37.16], [2.73, 2.4, 35.85], [0.74, 3.81, 34.47], [2.73, 2.39, 33.14], [0.72, 3.78, 31.8], [2.76, 2.39, 30.25], [2.74, 5.22, 41.1], [0.74, 0.99, 39.89], [2.74, 5.23, 38.5], [0.74, 0.99, 37.16], [2.73, 5.22, 35.85], [0.73, 0.98, 34.48], [2.73, 5.22, 33.16], [0.74, 0.99, 31.79], [2.72, 5.22, 30.38]], "largest_force_eV_per_A": 0.017}, "run_times": ["structure search with the learned potential PET-MAD and D3 (42 atoms): 126 s on 16 vCPUs (AMD EPYC).", "r²SCAN+rVV10 potentials and edges of a bulk crystal in our DFT code (2 atoms): 9 s on 16 vCPUs (Intel Xeon).", "HSE06 band edges of a bulk crystal in our DFT code (2 atoms): 11 s on 16 vCPUs (Intel Xeon).", "r²SCAN+rVV10 relaxation of a slab in our DFT code, 3 runs (18 to 42 atoms): 18 to 106 s each on 16 vCPUs (AMD EPYC, Intel Xeon).", "r²SCAN+rVV10 single point of a slab in our DFT code, 3 runs (18 to 42 atoms): 12 to 96 s each on 16 vCPUs (AMD EPYC)."]}